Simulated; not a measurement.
{"material": "I4/mmm WSi₂(001) on P-4m2 CdZnTe₂(001) [zincblende (100)]", "family": "metals on semiconductors and insulators", "design": {"substrate": "CdZnTe2", "film": "WSi2", "fit": 1}, "method": "One abrupt interface between two stoichiometric slabs in vacuum, at 0 K, with the film strained to the substrate. Indices are on the axes of each space group's standard setting. Each crystal was relaxed beforehand in r²SCAN+rVV10 in VASP. The learned potential PET-MAD ranked its faces and endings, and with D3 chose the arrangement, and but for magnetic metals and some other magnets set the film's thinning and inner displacements and each slab's far face, which DFT holds as they are. r²SCAN+rVV10 in our DFT code (PAW, 480 eV, dipole correction) relaxed up to 6 Å on each side of the interface, and the same atoms of each slab alone, for up to three pairs of endings. The values are those of the pair with the highest work of separation less the cost of its two cuts, which is the potential's less what the bare slabs gain in DFT. Band edges are those of the unstrained bulk crystals in HSE06, plus any spin–orbit shift from r²SCAN in VASP, lined up by the atoms' potentials in each slab's middle, and followed to the interface along any field there.", "check_against_measurements": {"summary": "The barriers were compared with published measurements on 249 pairs, whatever face was measured and with a pair's two barriers related by its measured gap, and were 0.45 eV off for electrons and 0.53 for holes (root mean square), with the largest misses on wide gaps. Their differences between two substrates under one metal beat predicting none, though for electrons only narrowly without the gaps of over 5 eV, but those between two metals on one substrate didn't: they were 0.44 eV off against 0.38, though 70% of those measured at 0.2 eV or more had the right sign. The works were compared with those of 62 pairs, mostly from liquid drops on ceramics or glass and then raised by 28% (the median by which the solid metals' calculated surface energies exceed their liquids' measured surface tensions), and were 0.76 J/m² too high on average, most of all on nitrides, SiC and diamond, and their differences were worse than predicting none (1.04 against 0.54 J/m²). The dipole is unchecked. Where two metals' barriers were calculated to differ by 0.65 eV or more, the measured difference was typically a third of that, so a ranking of metals is the calculation's, and may not hold in real contacts. The 25 electron barriers that were calculated at 0.6 eV or less, with 1.5 eV or more for holes, were 0.5 eV too low on average. About a fifth of the library was added after this comparison: most of its magnets, ordered alloys and semimetals, every crystal of over 24 atoms, and those with Pr, Nd or a noble gas. Eleven electron barriers with those metals, seven of them Cr's, were then 0.77 eV off, or 0.43 without Cr on BN, which was 2.2 eV too low. Three more were stopped unfinished.", "properties": {"electron barrier": {"bar": "missed, with an error in a change of substrate of 0.63 eV, against a bar of 0.40 and 1.31 for predicting no change", "least_change_taken_as_resolved": "0.65 eV"}, "hole barrier": {"bar": "missed, with an error in a change of substrate of 0.80 eV, against a bar of 0.40 and 1.71 for predicting no change", "least_change_taken_as_resolved": "0.8 eV"}}, "failed": {"a barrier's change between two metals on one substrate": "an error of 0.44 eV, against a bar of 0.40 and 0.38 for predicting no change", "work of separation": "an error in a change of 1.04 J/m², against a bar of 0.45 and 0.54 for predicting no change"}}, "warnings": ["Under this face, CdZnTe₂'s ordered cell has planes with unlike shares of Cd and Zn, where a random alloy's are alike. So its bare levels and the values belong to this ordering and ending, and needn't be the alloy's.", "CdZnTe₂ is a small ordered cell, which stands for a crystal whose mixed atoms are usually disordered. Its gap and band edges may differ from a random one's by a few tenths of an eV.", "Nothing tests how far the two crystals would react in time, or whether this interface could be grown. Other faces, endings or oxygen contents can give very different values."], "caution": "Some of these results are doubtful; see the notes after them.", "substrate": {"formula": "CdZnTe2", "space_group": "P-4m2", "lattice_lengths_A": [4.431, 4.431, 6.381], "face": "(001)", "cells_in_the_ending": 2, "outer_planes_before_relaxing": "Zn, Te₂ at 1.5 Å", "on_the_relaxed_bare_face": "each element's outermost atom lies at a depth of 0.0 Å for Te, 0.0 Å for Zn and 1.8 Å for Cd", "hse06_gap_eV": 1.53, "r2scan_rvv10_gap_without_spin_orbit_coupling_eV": 1.36, "spin_orbit_coupling_included": true, "bare_ionisation_energy_eV": 5.2, "bare_electron_affinity_eV": 3.67}, "film": {"formula": "WSi2", "space_group": "I4/mmm", "lattice_lengths_A": [3.204, 3.204, 7.795], "face": "(001)", "cells_in_the_ending": 1, "outer_planes_before_relaxing": "Si, W at 1.3 Å, Si at 2.6 Å", "on_the_relaxed_bare_face": "each element's outermost atom lies at a depth of 0.0 Å for Si and 1.3 Å for W", "note": "The lattice lengths are the unstrained crystal's, and the bare levels the strained film's.", "bare_work_function_eV": 4.65}, "fit": "4 cells of WSi₂(001) on 2 of CdZnTe₂(001), with [010] along [110], in 39.3 Å² and 68 atoms; the film is strained by −2.2% and −2.2% in the plane and +0.9% along its normal", "values": {"electron_barrier_eV": 0.69, "hole_barrier_eV": 0.84, "work_of_separation_J_per_m2": 1.21, "shortest_distance_across_A": 2.59, "interface_dipole_eV": 0.29}, "standard_errors": {}, "definitions": {"electron_barrier_eV": "The substrate's conduction edge less the Fermi level.", "hole_barrier_eV": "The Fermi level less the substrate's valence edge.", "work_of_separation_J_per_m2": "The energy to part the interface into two relaxed slabs, with the film still strained.", "shortest_distance_across_A": "The shortest distance between an atom of the substrate and one of the film.", "interface_dipole_eV": "How far joining raises the film's levels against the substrate's, from where a common vacuum level puts them."}, "search": ["the learned potential PET-MAD, with D3's dispersion, relaxed 32 placings, and has a work of separation of 1.11 J/m² for this one", "CdZnTe₂(001) is made neutral by a partly filled outer plane, and ends, before relaxing and in 2 cells of its face, in Zn, Te₂ at 1.5 Å", "WSi₂ ends, before relaxing and in one cell of its face, in Si, W at 1.3 Å, Si at 2.6 Å", "CdZnTe₂'s indices are on its ordered cell's axes, and its (001) is the (100) face of its parent zincblende"], "other_endings": [], "bonding": "shortest distance across 2.59 Å (Si–Zn, the film's atom first); contacts within 1.17 times their covalent radii and 0.7 Å of both atoms' shortest: Si–Zn 5.1 per nm² at 2.59 Å, Si–Te 5.1 per nm² at 2.67–2.68 Å, W–Zn 2.5 per nm² at 2.88 Å", "structure": {"cell_A": [[4.431, 4.431, 0.0], [-4.431, 4.431, 0.0], [0.0, 0.0, 50.4]], "symbols": "Zn Te Te Cd Cd Te Te Zn Zn Te Te Cd Cd Te Te Zn Zn Te Te Cd Cd Te Te Zn Zn Te Te Cd Cd Te Te Zn Si W Si Si W Si Si W Si Si W Si Si W Si Si W Si Si W Si Si W Si Si W Si Si W Si Si W Si Si W Si", "substrate_atoms": 32, "positions_from_the_learned_potential_A": [[2.22, 2.22, 7.4], [2.22, 4.67, 7.4], [-2.21, 4.21, 7.4], [-4.42, 4.43, 9.18], [0.01, 4.43, 9.18], [-0.01, 6.64, 10.92], [0.01, 2.21, 10.92], [2.22, 2.22, 12.37], [2.22, 6.65, 12.37], [2.22, 4.43, 13.84], [-2.22, 4.43, 13.84], [0.0, 0.0, 15.56], [0.0, 4.43, 15.56], [0.0, 6.65, 17.29], [0.0, 2.22, 17.29], [2.22, 2.22, 18.75], [2.22, 6.65, 18.75], [2.22, 4.43, 20.22], [-2.22, 4.43, 20.22], [0.0, 0.0, 21.94], [0.0, 4.43, 21.94], [0.0, 6.65, 23.67], [0.0, 2.22, 23.67], [2.22, 2.22, 25.14], [2.22, 6.65, 25.14], [2.24, 4.43, 26.59], [-2.17, 4.42, 26.62], [-4.39, 4.39, 28.3], [0.09, 4.43, 28.33], [-0.38, 6.63, 29.99], [-0.06, 2.19, 29.99], [-2.42, 2.66, 30.99], [-0.14, 2.24, 43.0], [2.07, 6.67, 41.67], [-0.15, 2.23, 40.42], [2.07, 6.67, 39.1], [-0.15, 2.24, 37.79], [2.07, 6.67, 36.48], [-0.15, 2.23, 35.18], [2.07, 6.67, 33.88], [-0.11, 2.23, 32.62], [2.07, 4.45, 43.0], [-0.15, 4.45, 41.67], [2.07, 4.45, 40.42], [-0.15, 4.45, 39.1], [2.07, 4.45, 37.79], [-0.15, 4.45, 36.48], [2.07, 4.45, 35.16], [-0.14, 4.45, 33.9], [2.07, 4.47, 32.54], [-2.36, 4.45, 43.0], [4.28, 4.45, 41.67], [-2.36, 4.45, 40.42], [4.28, 4.45, 39.1], [-2.36, 4.45, 37.79], [4.28, 4.45, 36.48], [-2.36, 4.45, 35.15], [4.28, 4.45, 33.9], [-2.36, 4.5, 32.51], [-0.14, 6.67, 43.0], [2.07, 2.24, 41.67], [-0.15, 6.66, 40.42], [2.07, 2.23, 39.1], [-0.15, 6.67, 37.79], [2.07, 2.23, 36.48], [-0.14, 6.66, 35.18], [2.07, 2.24, 33.92], [-0.18, 6.66, 32.63]], "relaxed_positions_A": [[2.22, 2.22, 7.4], [2.22, 4.67, 7.4], [-2.21, 4.21, 7.4], [-4.42, 4.43, 9.18], [0.01, 4.43, 9.18], [-0.01, 6.64, 10.92], [0.01, 2.21, 10.92], [2.22, 2.22, 12.37], [2.22, 6.65, 12.37], [2.22, 4.43, 13.84], [-2.22, 4.43, 13.84], [0.0, 0.0, 15.56], [0.0, 4.43, 15.56], [0.0, 6.65, 17.29], [0.0, 2.22, 17.29], [2.22, 2.22, 18.75], [2.22, 6.65, 18.75], [2.22, 4.43, 20.22], [-2.22, 4.43, 20.22], [0.0, 0.0, 21.94], [0.0, 4.43, 21.94], [0.0, 6.65, 23.67], [0.0, 2.22, 23.67], [2.22, 2.22, 25.14], [2.22, 6.65, 25.14], [2.26, 4.44, 26.6], [-2.16, 4.43, 26.6], [-4.35, 4.41, 28.33], [0.08, 4.48, 28.33], [-0.44, 6.66, 30.0], [-0.01, 2.23, 29.99], [-2.41, 2.24, 31.03], [-0.15, 2.23, 43.07], [2.06, 6.66, 41.74], [-0.15, 2.23, 40.49], [2.06, 6.66, 39.17], [-0.16, 2.23, 37.86], [2.06, 6.66, 36.53], [-0.17, 2.23, 35.24], [2.06, 6.66, 33.91], [-0.13, 2.23, 32.66], [2.06, 4.44, 43.07], [-0.16, 4.44, 41.74], [2.06, 4.44, 40.49], [-0.16, 4.44, 39.17], [2.06, 4.44, 37.86], [-0.16, 4.44, 36.53], [2.06, 4.45, 35.18], [-0.16, 4.44, 33.93], [2.05, 4.49, 32.43], [-2.37, 4.44, 43.07], [4.27, 4.44, 41.74], [-2.37, 4.44, 40.49], [4.27, 4.44, 39.17], [-2.37, 4.44, 37.86], [4.27, 4.44, 36.53], [-2.37, 4.44, 35.18], [4.27, 4.44, 33.93], [-2.38, 4.41, 32.44], [-0.15, 6.66, 43.07], [2.06, 2.23, 41.74], [-0.15, 6.66, 40.49], [2.06, 2.23, 39.17], [-0.16, 6.66, 37.86], [2.06, 2.23, 36.53], [-0.15, 6.66, 35.24], [2.06, 2.23, 34.0], [-0.17, 6.66, 32.66]], "largest_force_eV_per_A": 0.048}, "notes_on_the_results": {"known_limit": "Against measurements of liquid metals on crystals with a gap, this method's works of separation did worse than predicting no change. They are those of ideal, clean faces, and can be many times the measured ones, above all on diamond, SiC and nitrides. ", "warnings": ["CdZnTe₂'s bare levels, and so the dipole, are those of its partly filled plane, and may be far from a real surface's. So may the line-up, where the crystals hardly bond.", "Alone, the slab of CdZnTe₂ has rearranged, moving an atom of Zn by 1.4 Å. Its bare levels are that slab's, and the work is measured against it."]}, "run_times": ["structure search with the learned potential PET-MAD and D3 (68 atoms): 120 s on 16 vCPUs (Intel Xeon).", "r²SCAN+rVV10 potentials and edges of a bulk crystal in our DFT code (4 atoms): 5 s on 16 vCPUs (AMD EPYC).", "HSE06 band edges of a bulk crystal in our DFT code (4 atoms): 8 s on 16 vCPUs (AMD EPYC).", "r²SCAN+rVV10 relaxation of a slab in our DFT code, 3 runs (32 to 68 atoms): 34 to 544 s each on 16 vCPUs (AMD EPYC, Intel Xeon).", "r²SCAN+rVV10 single point of a slab in our DFT code, 3 runs (32 to 68 atoms): 58 to 194 s each on 16 vCPUs (AMD EPYC, Intel Xeon)."]}